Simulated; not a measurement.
{"series": "Thermal ALD from MoF5 and N2H4", "what_changes": "the film or its face", "about": "These values are gathered from the members' own records, and the series may have further members that aren't given here. A pair of members is compared in the methods that have both. The methods disagree on it if two put it in opposite orders, each by more than any stated margin, and it's otherwise too close to tell if one is within that margin. Signs are counted likewise. A percentage is null where the mean size is within the margin. Agreement between methods doesn't show that they're right.", "quantities": [{"quantity": "the lowest temperature at which the precursor by itself goes on depositing its metal, or a carbide, nitride, oxide or phosphide of it, in K", "methods_and_checks": ["Our own mean-field simulations of thermal ALD on one face of the film, every 25 °C from 50 to 650 °C, with rate constants from plane-wave DFT: rev-vdW-DF2's structures and vibrations, and each functional's single points. Doses are 10 Pa of the precursor for 2 s and 100 Pa of each co-reactant for 10 s. optB88-vdW is close kin to rev-vdW-DF2, and RPBE has no dispersion, which can give a molecule a false barrier to landing. The model has only the film's own surface and buries free carbon only where a quantity says so, so it can miss the decomposition that ends a real window. It assumes that by-products never return, so that an uphill cycle can run, that a dose of Si or B limits itself, and that just one layer of a compound film can react in a cycle, and mixes freely. It also assumes that H and a co-reactant's own species don't crowd the precursor's, though in DFT's layers they do. Many windows rest on that, so a note gives rev-vdW-DF2's value with shared crowding where it differs. Each cycle has its own list of steps, whose choice can change a carbon-bearing precursor's growth hundreds of times, and decide whether there is any. A full layer can jam, since a step's products need their whole size in it, which can give a false lack of growth. Growth can be very sensitive to those sizes: making one residue 7% smaller cut one cycle's a hundredfold, and giving fragments that differ only in H their own sizes, in place of one, moved some onsets by over 200 K, in several functionals alike. Growth counts as the film's where it's near its composition, the precursor doesn't go on depositing with its residues, and no one foreign solid stays favoured, with over one atom a nm² of its foreign elements on the face, through all the doses (in unlimited growth, the precursor's) of the last cycle, or of most of the last ones where they swing. One usually is after some dose, so a real film may be impure. Growth doesn't count as self-limited where a longer dose of the precursor, or of a co-reactant with Al or Zn, was found to raise the deposit steeply, to several layers. All four functionals put every checked deposition from a halide, a carbonyl or RuO4 too far uphill, by about half of its enthalpy's mean size, so a lack of growth, or etching, may be false even where they agree. This model missed our pass mark against published processes (70% of each outcome right, and temperatures within 50 K, better than guessing their median and 75% in order). So did an earlier version, whose cases guided its changes. It ran at its own doses, on flat faces, and is fitted to no case, but wasn't built blind to any. Growth counted, self-limited or not, at any temperature that the paper tried, unless one foreign solid stayed favoured. The figures are rev-vdW-DF2's. Its new cases are too few for a pass. Of 6 processes that grew the metal, it grew it in 3, but all of those are just old cases with one more dose. In 6 that grew an oxide or a nitride, it grew no metal, but nothing else either. For 7 precursors, its temperatures of decomposition were a mean 219 K from the published ones (42% of the absolute temperature; +162 K with its sign), or 120 K (23%; +40 K) if their carbon can become graphite, against 85 K for guessing their median. Many of the published ones are only upper bounds, and one is disputed. On the old cases, which are no test of the changes, it grew the metal in 19 of the 24 that did (RPBE in 4, and rev-vdW-DF2 in 2 if every adsorbate crowds every other), and wrongly in 3 of the 11 that didn't. It was off by 78 K (16%; +58 K) in 18 lowest reported temperatures of growth, against 47 K for guessing, and by 267 K (50%; +255 K) in 8 of decomposition, or 126 K (24%; +37 K) with graphite, against 86 K. Temperatures outside 50 to 650 °C count as those ends, and without graphite 9 of the 15 precursors didn't decompose below 650 °C. Most of the processes that grew the metal burn the ligands of Ru, Rh or Ir, and none confirms the model's growth from a chloride, or of a silicide or an aluminide. The model also missed our pass mark on published processes for Co, Cu, Ni, Pt, W and four nitrides, with no silicide or aluminide among them. They were listed beforehand, but the model was then changed after runs on closely related cycles, and a few weren't calculated. In rev-vdW-DF2 it grew the metal in 13 of 15 that did (7 if every adsorbate crowds every other, and 4 in RPBE), though two of those were only a Cu precursor's own decomposition. The count stayed at 13 until more of nitrogen's steps were added, which made it 14, but that came after these results had been seen, so the gain is no test. It grew the metal in just 2 of 12 more that had been set aside as poorer tests. It grew a conducting nitride in 2 of 10 that did, and only from 450 °C. Of 28 that gave an oxide, another nitride or nothing, it wrongly grew the conductor in 11 (4 with that crowding), and nothing in 14. With O₂ or O₃ as the only co-reactant, all 12 processes of Co, Cu, Ni and W really gave oxides, but it gave the metal in 7. It was off by a mean 122 K (23% of the absolute temperature; +89 K with its sign) in 11 lowest reported temperatures of growth, most of all on the nitrides, against 79 K for guessing their median. In 11 temperatures of decomposition, many only bounds and none on Cu or Ni, it was off by 264 K (51%; +264 K), or 135 K (26%; +84 K) with graphite, against 66 K. Those figures count as 650 °C the 2 that didn't grow below that, and the 7 that didn't decompose (1 with graphite)."], "members": [{"member": "Mo(110)", "note": "None up to 923 K in rev-vdW-DF2 and RPBE. MoF4 leaves as fast as its vapour pressure in the model allows at 100 °C in rev-vdW-DF2; 175 to 225 °C in r²SCAN+rVV10; 150 to 175 °C in optB88-vdW. That rate is an upper bound, and the pressure can be several powers of ten off, so any etching, onset or end of growth there is unsure.", "r²SCAN+rVV10": 448.0, "optB88-vdW": 423.0}, {"member": "β-Mo₂N(001)", "note": "None up to 923 K in r²SCAN+rVV10, optB88-vdW and RPBE. On a nitride the model has only some of the states through which a real cycle may run, and the metal has to lose its halogens and organic ligands before it joins the film. That can decide the outcome, so a lack of growth may be false. Any metal from the precursor by itself grows at this compound face's rates, though it would soon cover the face, so such growth may be false. MoF4 leaves as fast as its vapour pressure in the model allows at 225 to 300 °C in r²SCAN+rVV10; 200 to 250 °C in optB88-vdW. That rate is an upper bound, and the pressure can be several powers of ten off, so any etching, onset or end of growth there is unsure.", "rev-vdW-DF2": 873.0}]}, {"quantity": "the width of the film's window of self-limited growth up to 400 °C, in K (25 for each temperature in it)", "methods_and_checks": ["Our own mean-field simulations of thermal ALD on one face of the film, every 25 °C from 50 to 650 °C, with rate constants from plane-wave DFT: rev-vdW-DF2's structures and vibrations, and each functional's single points. Doses are 10 Pa of the precursor for 2 s and 100 Pa of each co-reactant for 10 s. optB88-vdW is close kin to rev-vdW-DF2, and RPBE has no dispersion, which can give a molecule a false barrier to landing. The model has only the film's own surface and buries free carbon only where a quantity says so, so it can miss the decomposition that ends a real window. It assumes that by-products never return, so that an uphill cycle can run, that a dose of Si or B limits itself, and that just one layer of a compound film can react in a cycle, and mixes freely. It also assumes that H and a co-reactant's own species don't crowd the precursor's, though in DFT's layers they do. Many windows rest on that, so a note gives rev-vdW-DF2's value with shared crowding where it differs. Each cycle has its own list of steps, whose choice can change a carbon-bearing precursor's growth hundreds of times, and decide whether there is any. A full layer can jam, since a step's products need their whole size in it, which can give a false lack of growth. Growth can be very sensitive to those sizes: making one residue 7% smaller cut one cycle's a hundredfold, and giving fragments that differ only in H their own sizes, in place of one, moved some onsets by over 200 K, in several functionals alike. Growth counts as the film's where it's near its composition, the precursor doesn't go on depositing with its residues, and no one foreign solid stays favoured, with over one atom a nm² of its foreign elements on the face, through all the doses (in unlimited growth, the precursor's) of the last cycle, or of most of the last ones where they swing. One usually is after some dose, so a real film may be impure. Growth doesn't count as self-limited where a longer dose of the precursor, or of a co-reactant with Al or Zn, was found to raise the deposit steeply, to several layers. All four functionals put every checked deposition from a halide, a carbonyl or RuO4 too far uphill, by about half of its enthalpy's mean size, so a lack of growth, or etching, may be false even where they agree. This model missed our pass mark against published processes (70% of each outcome right, and temperatures within 50 K, better than guessing their median and 75% in order). So did an earlier version, whose cases guided its changes. It ran at its own doses, on flat faces, and is fitted to no case, but wasn't built blind to any. Growth counted, self-limited or not, at any temperature that the paper tried, unless one foreign solid stayed favoured. The figures are rev-vdW-DF2's. Its new cases are too few for a pass. Of 6 processes that grew the metal, it grew it in 3, but all of those are just old cases with one more dose. In 6 that grew an oxide or a nitride, it grew no metal, but nothing else either. For 7 precursors, its temperatures of decomposition were a mean 219 K from the published ones (42% of the absolute temperature; +162 K with its sign), or 120 K (23%; +40 K) if their carbon can become graphite, against 85 K for guessing their median. Many of the published ones are only upper bounds, and one is disputed. On the old cases, which are no test of the changes, it grew the metal in 19 of the 24 that did (RPBE in 4, and rev-vdW-DF2 in 2 if every adsorbate crowds every other), and wrongly in 3 of the 11 that didn't. It was off by 78 K (16%; +58 K) in 18 lowest reported temperatures of growth, against 47 K for guessing, and by 267 K (50%; +255 K) in 8 of decomposition, or 126 K (24%; +37 K) with graphite, against 86 K. Temperatures outside 50 to 650 °C count as those ends, and without graphite 9 of the 15 precursors didn't decompose below 650 °C. Most of the processes that grew the metal burn the ligands of Ru, Rh or Ir, and none confirms the model's growth from a chloride, or of a silicide or an aluminide. The model also missed our pass mark on published processes for Co, Cu, Ni, Pt, W and four nitrides, with no silicide or aluminide among them. They were listed beforehand, but the model was then changed after runs on closely related cycles, and a few weren't calculated. In rev-vdW-DF2 it grew the metal in 13 of 15 that did (7 if every adsorbate crowds every other, and 4 in RPBE), though two of those were only a Cu precursor's own decomposition. The count stayed at 13 until more of nitrogen's steps were added, which made it 14, but that came after these results had been seen, so the gain is no test. It grew the metal in just 2 of 12 more that had been set aside as poorer tests. It grew a conducting nitride in 2 of 10 that did, and only from 450 °C. Of 28 that gave an oxide, another nitride or nothing, it wrongly grew the conductor in 11 (4 with that crowding), and nothing in 14. With O₂ or O₃ as the only co-reactant, all 12 processes of Co, Cu, Ni and W really gave oxides, but it gave the metal in 7. It was off by a mean 122 K (23% of the absolute temperature; +89 K with its sign) in 11 lowest reported temperatures of growth, most of all on the nitrides, against 79 K for guessing their median. In 11 temperatures of decomposition, many only bounds and none on Cu or Ni, it was off by 264 K (51%; +264 K), or 135 K (26%; +84 K) with graphite, against 66 K. Those figures count as 650 °C the 2 that didn't grow below that, and the 7 that didn't decompose (1 with graphite)."], "members": [{"member": "Mo(110)", "note": "MoF4 leaves as fast as its vapour pressure in the model allows at 100 °C in rev-vdW-DF2; 175 to 225 °C in r²SCAN+rVV10; 150 to 175 °C in optB88-vdW. That rate is an upper bound, and the pressure can be several powers of ten off, so any etching, onset or end of growth there is unsure. Growth counts as self-limited at 525 to 650 °C in r²SCAN+rVV10; 475 to 650 °C in optB88-vdW, though it's unlimited at a lower temperature. Only thresholds tell the two apart, so it may still rise in step with the dose. Up to 400 °C the film is etched as MoF4 in only some functionals (325 to 400 °C in RPBE), so that may be their error. Near or below the simulated amounts of NH* and N*, DFT's layers rebuild the face or react, so their saturation is unsure, and a real face may go on reacting.", "rev-vdW-DF2": 0.0, "r²SCAN+rVV10": 0.0, "optB88-vdW": 0.0, "RPBE": 0.0}, {"member": "β-Mo₂N(001)", "note": "On a nitride the model has only some of the states through which a real cycle may run, and the metal has to lose its halogens and organic ligands before it joins the film. That can decide the outcome, so a lack of growth may be false. In rev-vdW-DF2 a deposit of another composition grows at 500 to 650 °C, which doesn't count as the film. At 500 °C the solids gain 1.0 N for each Mo. Any metal from the precursor by itself grows at this compound face's rates, though it would soon cover the face, so such growth may be false. MoF4 leaves as fast as its vapour pressure in the model allows at 225 to 300 °C in r²SCAN+rVV10; 200 to 250 °C in optB88-vdW. That rate is an upper bound, and the pressure can be several powers of ten off, so any etching, onset or end of growth there is unsure. Near or below the simulated amounts of N*, DFT's layers rebuild the face or react, so their saturation is unsure, and a real face may go on reacting.", "rev-vdW-DF2": 0.0, "r²SCAN+rVV10": 0.0, "optB88-vdW": 0.0, "RPBE": 0.0}], "agreement": {"margin": 25.0, "all methods but RPBE": {"on_each_member's_sign": {"agree": 0, "disagree": 0, "too_close_to_tell": 2}, "on_each_pair's_order": {"agree": 0, "disagree": 0, "too_close_to_tell": 1}}, "all methods": {"on_each_member's_sign": {"agree": 0, "disagree": 0, "too_close_to_tell": 2}, "on_each_pair's_order": {"agree": 0, "disagree": 0, "too_close_to_tell": 1}}, "r²SCAN+rVV10 against rev-vdW-DF2": {"on_each_member's_sign": {"agree": 0, "disagree": 0, "too_close_to_tell": 2}, "on_each_pair's_order": {"agree": 0, "disagree": 0, "too_close_to_tell": 1}, "mean_difference": 0.0, "mean_absolute_difference_as_percent_of_the_mean_size": null, "mean_absolute_difference_in_changes_between_members_as_percent_of_their_mean_size": null}, "optB88-vdW against rev-vdW-DF2": {"on_each_member's_sign": {"agree": 0, "disagree": 0, "too_close_to_tell": 2}, "on_each_pair's_order": {"agree": 0, "disagree": 0, "too_close_to_tell": 1}, "mean_difference": 0.0, "mean_absolute_difference_as_percent_of_the_mean_size": null, "mean_absolute_difference_in_changes_between_members_as_percent_of_their_mean_size": null}, "RPBE against rev-vdW-DF2": {"on_each_member's_sign": {"agree": 0, "disagree": 0, "too_close_to_tell": 2}, "on_each_pair's_order": {"agree": 0, "disagree": 0, "too_close_to_tell": 1}, "mean_difference": 0.0, "mean_absolute_difference_as_percent_of_the_mean_size": null, "mean_absolute_difference_in_changes_between_members_as_percent_of_their_mean_size": null}}}]}